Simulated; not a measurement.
{"material": "P-6m2 WN(10-12) on P4₂/nmc ZrO₂(001)", "family": "metals on semiconductors and insulators", "design": {"substrate": "ZrO2 P4_2/nmc", "film": "WN", "fit": 1}, "method": "One abrupt interface between two stoichiometric slabs in vacuum, at 0 K, with the film strained to the substrate. Indices are on the axes of each space group's standard setting. Each crystal was relaxed beforehand in r²SCAN+rVV10 in VASP. The learned potential PET-MAD ranked its faces and endings, and with D3 chose the arrangement, and but for magnetic metals and some other magnets set the film's thinning and inner displacements and each slab's far face, which DFT holds as they are. r²SCAN+rVV10 in our DFT code (PAW, 480 eV, dipole correction) relaxed up to 6 Å on each side of the interface, and the same atoms of each slab alone, for up to three pairs of endings. The values are those of the pair with the highest work of separation less the cost of its two cuts, which is the potential's less what the bare slabs gain in DFT. That pair's bare film is then compared, by its shape, with a table, made once beforehand, of the substrates that this library's calculations relaxed for the same cut of its face. Here the most like of them lies clearly above the lowest in a cell that tiles this one, of those with no more paired anions. So the film is also started from that lowest slab, strained to fit, and relaxed and run in the same way as the search's. It ends 0.40 J/m² lower, so the work of separation, the film's bare levels and the dipole are that film's. Band edges are those of the unstrained bulk crystals in HSE06, plus any spin–orbit shift, lined up by the atoms' potentials in each slab's middle, and followed to the interface along any field there. The spin–orbit shifts of ZrO₂ are from r²SCAN in VASP.", "check_against_measurements": {"summary": "The barriers were compared with published measurements on 249 pairs, whatever face was measured and with a pair's two barriers related by its measured gap, and were 0.45 eV off for electrons and 0.53 for holes (root mean square), with the largest misses on wide gaps. Their differences between two substrates under one metal beat predicting none, though for electrons only narrowly without the gaps of over 5 eV, but those between two metals on one substrate didn't: they were 0.44 eV off against 0.38, though 70% of those measured at 0.2 eV or more had the right sign. The works were compared with those of 62 pairs, mostly from liquid drops on ceramics or glass and then raised by 28% (the median by which the solid metals' calculated surface energies exceed their liquids' measured surface tensions), and were 0.76 J/m² too high on average, most of all on nitrides, SiC and diamond, and their differences were worse than predicting none (1.04 against 0.54 J/m²). The dipole is unchecked. Where two metals' barriers were calculated to differ by 0.65 eV or more, the measured difference was typically a third of that, so a ranking of metals is the calculation's, and may not hold in real contacts. The 25 electron barriers that were calculated at 0.6 eV or less, with 1.5 eV or more for holes, were 0.5 eV too low on average. About a fifth of the library was added after this comparison: most of its magnets, ordered alloys and semimetals, every crystal of over 24 atoms, and those with Pr, Nd or a noble gas. Eleven electron barriers with those metals, seven of them Cr's, were then 0.77 eV off, or 0.43 without Cr on BN, which was 2.2 eV too low. Three more were stopped unfinished.", "properties": {"electron barrier": {"bar": "missed, with an error in a change of substrate of 0.63 eV, against a bar of 0.40 and 1.31 for predicting no change", "least_change_taken_as_resolved": "0.65 eV"}, "hole barrier": {"bar": "missed, with an error in a change of substrate of 0.80 eV, against a bar of 0.40 and 1.71 for predicting no change", "least_change_taken_as_resolved": "0.8 eV"}}, "failed": {"a barrier's change between two metals on one substrate": "an error of 0.44 eV, against a bar of 0.40 and 0.38 for predicting no change", "work of separation": "an error in a change of 1.04 J/m², against a bar of 0.45 and 0.54 for predicting no change"}}, "known_limit": "Against measurements of liquid metals on crystals with a gap, this method's works of separation did worse than predicting no change. They are those of ideal, clean faces, and can be many times the measured ones, above all on diamond, SiC and nitrides.", "warnings": ["Nothing tests how far the two crystals would react in time, or whether this interface could be grown. Other faces, endings or oxygen contents can give very different values."], "caution": "Some of these results are doubtful; see the notes after them.", "substrate": {"formula": "ZrO2", "space_group": "P4_2/nmc", "lattice_lengths_A": [3.596, 3.596, 5.201], "face": "(001)", "cells_in_the_ending": 1, "outer_planes_before_relaxing": "O, Zr at 1.0 Å, O at 2.1 Å, O at 2.6 Å", "on_the_relaxed_bare_face": "each element's outermost atom lies at a depth of 0.0 Å for O and 0.9 Å for Zr", "hse06_gap_eV": 5.69, "r2scan_rvv10_gap_without_spin_orbit_coupling_eV": 4.58, "spin_orbit_coupling_included": true, "bare_ionisation_energy_eV": 8.9, "bare_electron_affinity_eV": 3.21}, "film": {"formula": "WN", "space_group": "P-6m2", "lattice_lengths_A": [2.845, 2.845, 2.888], "face": "(10-12)", "cells_in_the_ending": 1, "outer_planes_before_relaxing": "W, N at 0.8 Å, W at 1.2 Å, N at 2.1 Å", "on_the_relaxed_bare_face": "each element's outermost atom lies at a depth of 0.0 Å for N and 1.0 Å for W", "note": "The lattice lengths are the unstrained crystal's, and the bare levels the strained film's.", "bare_work_function_eV": 4.65}, "fit": "4 cells of WN(10-12) on 5 of ZrO₂(001), with [14-5-3] along [120], in 64.7 Å² and 185 atoms; the film is strained by −0.1% and −0.4% in the plane and +0.4% along its normal", "values": {"electron_barrier_eV": 0.94, "hole_barrier_eV": 4.75, "work_of_separation_J_per_m2": 1.89, "shortest_distance_across_A": 1.87, "interface_dipole_eV": 0.5}, "standard_errors": {}, "definitions": {"electron_barrier_eV": "The substrate's conduction edge less the Fermi level.", "hole_barrier_eV": "The Fermi level less the substrate's valence edge.", "work_of_separation_J_per_m2": "The energy to part the interface into two relaxed slabs, with the film still strained.", "shortest_distance_across_A": "The shortest distance between an atom of the substrate and one of the film.", "interface_dipole_eV": "How far joining raises the film's levels against the substrate's, from where a common vacuum level puts them."}, "search": ["the learned potential PET-MAD, with D3's dispersion, relaxed 32 placings, and has a work of separation of 2.47 J/m² for this one, against its own bare slabs", "ZrO₂ ends, before relaxing and in one cell of its face, in O, Zr at 1.0 Å, O at 2.1 Å, O at 2.6 Å", "WN ends, before relaxing and in one cell of its face, in W, N at 0.8 Å, W at 1.2 Å, N at 2.1 Å"], "other_endings": [], "bonding": "shortest distance across 1.87 Å (W–O, the film's atom first); contacts within 1.17 times their covalent radii and 0.7 Å of both atoms' shortest: W–O 7.7 per nm² at 1.87–2.15 Å, W–Zr 3.1 per nm² at 3.60–3.74 Å", "structure": {"cell_A": [[3.596, 7.192, 0.0], [-7.192, 3.596, 0.0], [0.0, 0.0, 44.8]], "symbols": "O Zr O O Zr O O Zr O O Zr O O Zr O O Zr O O Zr O O Zr O O Zr O O Zr O O Zr O O Zr O O Zr O O Zr O O Zr O O Zr O O Zr O O Zr O O Zr O O Zr O O Zr O O Zr O O Zr O O Zr O O Zr O O Zr O O Zr O O Zr O O Zr O O Zr O O Zr O O Zr O O Zr O O Zr O O Zr O N W N W N W N W N W N W N W N W N W N W N W N W N W N W N W N W N W N W N W N W N W N W N W N W N W N W N W N W N W N W N W N W N W N W N W N W N W N W N W N W", "substrate_atoms": 105, "positions_from_the_learned_potential_A": [[-1.82, 3.6, 6.89], [-1.81, 5.4, 7.84], [-3.61, 5.4, 8.78], [-1.81, 3.6, 9.51], [-3.61, 3.6, 10.48], [-3.6, 5.4, 11.49], [-1.8, 3.6, 12.09], [-1.8, 5.39, 13.1], [-3.6, 5.39, 14.14], [-1.8, 3.6, 14.66], [-3.6, 3.6, 15.7], [-3.6, 5.39, 16.74], [-1.8, 3.6, 17.26], [-1.8, 5.39, 18.3], [-3.62, 5.39, 19.44], [-1.86, 3.59, 19.88], [-3.62, 3.74, 21.02], [-3.66, 5.52, 22.18], [-1.94, 3.66, 22.48], [-1.76, 5.52, 23.38], [-1.97, 7.32, 24.5], [-1.82, 7.2, 6.89], [-1.81, 9.0, 7.84], [-3.61, 9.0, 8.78], [-1.81, 7.2, 9.51], [-3.61, 7.19, 10.48], [-3.6, 8.99, 11.49], [-1.8, 7.19, 12.09], [-1.8, 8.99, 13.1], [-3.6, 8.99, 14.14], [-1.8, 7.19, 14.66], [-3.6, 7.19, 15.7], [-3.6, 8.99, 16.74], [-1.8, 7.19, 17.26], [-1.8, 8.99, 18.3], [-3.6, 8.86, 19.31], [-1.78, 7.13, 19.73], [-3.51, 7.24, 20.8], [-3.54, 9.03, 21.85], [-1.75, 7.19, 22.11], [-1.87, 8.94, 23.18], [-3.54, 9.52, 24.36], [-5.41, 3.6, 6.89], [-5.41, 5.4, 7.84], [-0.02, 1.81, 8.78], [-5.41, 3.6, 9.51], [3.58, 7.19, 10.48], [-0.01, 1.8, 11.49], [-5.4, 3.6, 12.09], [-5.39, 5.39, 13.1], [0.0, 1.8, 14.14], [-5.39, 3.6, 14.66], [0.0, 0.0, 15.7], [0.0, 1.8, 16.74], [-5.39, 3.6, 17.26], [-5.39, 5.39, 18.3], [0.0, 1.76, 19.36], [-5.38, 3.53, 19.93], [-7.14, 3.69, 20.95], [-0.23, 1.84, 21.95], [-5.39, 3.76, 22.63], [-5.16, 5.41, 23.95], [0.1, 1.69, 24.53], [1.78, 3.6, 6.89], [1.78, 5.4, 7.84], [-0.02, 5.4, 8.78], [1.78, 3.6, 9.51], [-0.02, 3.6, 10.48], [-0.01, 5.4, 11.49], [1.8, 3.6, 12.09], [1.8, 5.39, 13.1], [0.0, 5.39, 14.14], [-5.39, 7.19, 14.66], [0.0, 3.6, 15.7], [0.0, 5.39, 16.74], [-5.39, 7.19, 17.26], [1.8, 5.39, 18.3], [0.0, 5.35, 19.4], [1.75, 3.53, 20.1], [-0.12, 3.62, 20.92], [0.02, 5.34, 22.06], [-5.27, 7.23, 23.27], [1.54, 5.44, 24.03], [-0.34, 4.82, 24.68], [1.78, 7.2, 6.89], [-1.81, 1.8, 7.84], [-3.61, 1.81, 8.78], [1.78, 7.2, 9.51], [-0.02, 7.19, 10.48], [-0.01, 8.99, 11.49], [1.8, 7.19, 12.09], [-1.8, 1.8, 13.1], [-3.6, 1.8, 14.14], [1.8, 7.19, 14.66], [0.0, 7.19, 15.7], [-3.6, 1.8, 16.74], [1.8, 7.19, 17.26], [-1.8, 1.8, 18.3], [0.03, 8.85, 19.33], [1.86, 7.1, 20.0], [-0.01, 7.19, 20.84], [-3.67, 1.84, 21.88], [1.52, 7.17, 22.92], [-1.8, 1.88, 23.51], [-3.81, 2.15, 24.4], [2.74, 5.7, 37.91], [1.22, 6.69, 37.17], [-0.76, 6.03, 36.74], [-2.53, 6.94, 36.12], [1.69, 5.34, 35.55], [-0.12, 6.24, 34.77], [-2.11, 5.58, 34.43], [-2.11, 1.08, 33.56], [0.33, 4.89, 33.15], [-1.48, 5.78, 32.32], [1.89, 6.91, 31.91], [0.1, 7.82, 31.09], [-1.02, 4.44, 30.67], [2.58, 7.13, 29.86], [0.53, 6.48, 29.45], [-1.24, 7.4, 28.57], [-4.16, 9.37, 28.3], [1.25, 6.75, 27.36], [-0.73, 6.11, 27.06], [-2.67, 6.78, 26.18], [-3.55, 6.6, 37.91], [-5.07, 7.59, 37.17], [0.14, 3.33, 36.74], [-1.63, 4.24, 36.12], [-4.61, 6.24, 35.55], [0.78, 3.54, 34.77], [-1.22, 2.88, 34.43], [2.38, 5.58, 33.56], [-5.96, 5.79, 33.15], [-0.58, 3.09, 32.32], [-4.4, 7.81, 31.91], [1.0, 5.12, 31.08], [-0.11, 1.75, 30.68], [-3.73, 8.01, 29.85], [1.44, 3.76, 29.45], [-0.34, 4.68, 28.6], [-3.29, 6.67, 28.24], [-5.03, 7.6, 27.32], [0.2, 3.34, 27.04], [-1.63, 4.25, 26.17], [-2.65, 3.9, 37.91], [-4.17, 4.89, 37.17], [-6.15, 4.23, 36.74], [-0.73, 1.54, 36.12], [-3.71, 3.55, 35.55], [-5.52, 4.44, 34.77], [-0.32, 0.18, 34.43], [-3.91, 6.48, 33.56], [-5.06, 3.09, 33.15], [-6.87, 3.99, 32.32], [-3.51, 5.11, 31.91], [-5.28, 6.01, 31.08], [-2.81, 9.83, 30.68], [-2.82, 5.35, 29.83], [-4.85, 4.63, 29.42], [0.58, 1.96, 28.61], [-2.34, 4.03, 28.28], [-4.15, 4.83, 27.31], [-6.14, 4.18, 27.04], [-0.92, 1.57, 26.26], [-1.75, 1.21, 37.91], [-3.27, 2.2, 37.17], [-1.66, 8.73, 36.74], [-3.43, 9.63, 36.12], [0.79, 8.04, 35.55], [-1.02, 8.94, 34.77], [-3.01, 8.27, 34.43], [-3.01, 3.78, 33.56], [-0.57, 7.59, 33.15], [-2.38, 8.48, 32.32], [-2.61, 2.41, 31.91], [-4.39, 3.31, 31.09], [-1.92, 7.14, 30.67], [-1.97, 2.64, 29.81], [-3.94, 1.97, 29.5], [-2.11, 10.02, 28.58], [-1.41, 1.28, 28.34], [-3.4, 2.29, 26.19], [-1.75, 8.71, 26.96], [-3.61, 9.59, 26.24]], "relaxed_positions_A": [[-1.82, 3.6, 6.89], [-1.81, 5.4, 7.84], [-3.61, 5.4, 8.78], [-1.81, 3.6, 9.51], [-3.61, 3.6, 10.48], [-3.6, 5.4, 11.49], [-1.8, 3.6, 12.09], [-1.8, 5.39, 13.1], [-3.6, 5.39, 14.14], [-1.8, 3.6, 14.66], [-3.6, 3.6, 15.7], [-3.6, 5.39, 16.74], [-1.8, 3.6, 17.26], [-1.8, 5.39, 18.3], [-3.62, 5.41, 19.39], [-1.85, 3.63, 19.85], [-3.62, 3.73, 21.01], [-3.62, 5.51, 22.13], [-1.87, 3.67, 22.42], [-1.71, 5.5, 23.39], [-2.26, 7.28, 24.42], [-1.82, 7.2, 6.89], [-1.81, 9.0, 7.84], [-3.61, 9.0, 8.78], [-1.81, 7.2, 9.51], [-3.61, 7.19, 10.48], [-3.6, 8.99, 11.49], [-1.8, 7.19, 12.09], [-1.8, 8.99, 13.1], [-3.6, 8.99, 14.14], [-1.8, 7.19, 14.66], [-3.6, 7.19, 15.7], [-3.6, 8.99, 16.74], [-1.8, 7.19, 17.26], [-1.8, 8.99, 18.3], [-3.6, 8.88, 19.28], [-1.78, 7.15, 19.73], [-3.52, 7.22, 20.83], [-3.53, 9.02, 21.81], [-1.71, 7.2, 22.12], [-1.91, 8.94, 23.21], [-3.56, 9.57, 24.31], [-5.41, 3.6, 6.89], [-5.41, 5.4, 7.84], [-0.02, 1.81, 8.78], [-5.41, 3.6, 9.51], [3.58, 7.19, 10.48], [-0.01, 1.8, 11.49], [-5.4, 3.6, 12.09], [-5.39, 5.39, 13.1], [0.0, 1.8, 14.14], [-5.39, 3.6, 14.66], [0.0, 0.0, 15.7], [0.0, 1.8, 16.74], [-5.39, 3.6, 17.26], [-5.39, 5.39, 18.3], [0.0, 1.82, 19.33], [-5.41, 3.59, 19.91], [-7.18, 3.71, 20.96], [-0.13, 1.87, 21.93], [-5.37, 3.76, 22.61], [-5.24, 5.42, 23.87], [0.05, 1.76, 24.5], [1.78, 3.6, 6.89], [1.78, 5.4, 7.84], [-0.02, 5.4, 8.78], [1.78, 3.6, 9.51], [-0.02, 3.6, 10.48], [-0.01, 5.4, 11.49], [1.8, 3.6, 12.09], [1.8, 5.39, 13.1], [0.0, 5.39, 14.14], [-5.39, 7.19, 14.66], [0.0, 3.6, 15.7], [0.0, 5.39, 16.74], [-5.39, 7.19, 17.26], [1.8, 5.39, 18.3], [0.01, 5.39, 19.36], [1.77, 3.58, 20.03], [-0.1, 3.63, 20.91], [0.06, 5.37, 22.02], [-5.25, 7.23, 23.1], [1.61, 5.46, 23.86], [-0.24, 4.92, 24.66], [1.78, 7.2, 6.89], [-1.81, 1.8, 7.84], [-3.61, 1.81, 8.78], [1.78, 7.2, 9.51], [-0.02, 7.19, 10.48], [-0.01, 8.99, 11.49], [1.8, 7.19, 12.09], [-1.8, 1.8, 13.1], [-3.6, 1.8, 14.14], [1.8, 7.19, 14.66], [0.0, 7.19, 15.7], [-3.6, 1.8, 16.74], [1.8, 7.19, 17.26], [-1.8, 1.8, 18.3], [0.02, 8.9, 19.31], [1.87, 7.16, 19.91], [0.02, 7.22, 20.86], [-3.65, 1.87, 21.85], [1.65, 7.21, 22.71], [-1.82, 1.9, 23.51], [-3.81, 1.96, 24.37], [2.68, 5.79, 37.93], [1.16, 6.78, 37.2], [-0.82, 6.11, 36.77], [-2.59, 7.02, 36.15], [1.63, 5.43, 35.57], [-0.18, 6.33, 34.8], [-2.17, 5.66, 34.46], [-2.17, 1.17, 33.59], [0.27, 4.98, 33.17], [-1.54, 5.87, 32.35], [1.83, 7.0, 31.94], [0.04, 7.91, 31.12], [-1.1, 4.53, 30.64], [2.54, 7.23, 29.86], [0.49, 6.58, 29.47], [-1.29, 7.48, 28.62], [-4.24, 9.47, 28.28], [1.19, 6.91, 27.39], [-0.76, 6.22, 27.05], [-2.63, 6.86, 26.24], [-3.61, 6.69, 37.93], [-5.13, 7.68, 37.2], [0.08, 3.42, 36.77], [-1.69, 4.33, 36.15], [-4.67, 6.33, 35.57], [0.72, 3.63, 34.8], [-1.27, 2.96, 34.46], [2.32, 5.66, 33.59], [-6.02, 5.88, 33.17], [-0.64, 3.17, 32.35], [-4.46, 7.89, 31.94], [0.92, 5.21, 31.13], [-0.19, 1.82, 30.67], [-3.77, 8.12, 29.85], [1.41, 3.86, 29.5], [-0.36, 4.77, 28.62], [-3.38, 6.75, 28.22], [-5.07, 7.72, 27.31], [0.15, 3.45, 27.05], [-1.66, 4.34, 26.17], [-2.71, 3.99, 37.93], [-4.23, 4.98, 37.2], [-6.21, 4.32, 36.77], [-0.79, 1.63, 36.15], [-3.77, 3.63, 35.57], [-5.57, 4.53, 34.8], [-0.38, 0.27, 34.46], [-3.97, 6.56, 33.59], [-5.12, 3.18, 33.17], [-6.93, 4.07, 32.35], [-3.56, 5.2, 31.94], [-5.34, 6.08, 31.11], [-2.89, 9.91, 30.64], [-2.87, 5.43, 29.84], [-4.88, 4.71, 29.38], [0.54, 2.05, 28.62], [-2.35, 4.15, 28.27], [-4.22, 4.9, 27.28], [-6.22, 4.27, 27.08], [-0.93, 1.64, 26.26], [-1.81, 1.29, 37.93], [-3.33, 2.28, 37.2], [-1.72, 8.81, 36.77], [-3.49, 9.72, 36.15], [0.73, 8.13, 35.57], [-1.08, 9.02, 34.8], [-3.07, 8.36, 34.46], [-3.07, 3.86, 33.59], [-0.62, 7.67, 33.17], [-2.43, 8.57, 32.35], [-2.66, 2.5, 31.94], [-4.44, 3.4, 31.11], [-2.01, 7.22, 30.65], [-2.02, 2.74, 29.81], [-3.97, 2.06, 29.52], [-2.16, 10.11, 28.57], [-1.45, 1.4, 28.34], [-3.4, 2.27, 26.17], [-1.77, 8.78, 26.96], [-3.66, 9.61, 26.25]], "largest_force_eV_per_A": 0.088}, "notes_on_the_results": {"warnings": ["The joined cell has rearranged, moving an atom of O in ZrO₂ by 2.3 Å, and another search could end elsewhere.", "The crystals have begun to react or mix, and the values include that. These atoms have lost at least half of their shortest bonds to their own crystal, and are bonded to the other: 1 W of WN (from N to O).", "Alone, the slab of WN has rearranged, moving an atom of N by 1.6 Å. Its bare levels are that slab's, and the work is measured against it.", "The joined cell is the search's own, and wasn't started again from the lower bare film, so it may not be the lowest. A lower one would have a higher work, and could have another line-up and dipole.", "The comparison with measurements had each search's own bare slabs and joined cell, so it doesn't test a work that is found this way."]}, "run_times": ["structure search with the learned potential PET-MAD and D3 (185 atoms): 759 s on 16 vCPUs (AMD EPYC).", "r²SCAN+rVV10 potentials and edges of a bulk crystal in our DFT code (6 atoms): 4 s on 16 vCPUs (AMD EPYC).", "HSE06 band edges of a bulk crystal in our DFT code (6 atoms): 6 s on 16 vCPUs (AMD EPYC).", "r²SCAN+rVV10 relaxation of a slab in our DFT code, 3 runs (80 to 185 atoms): 45 to 575 s each on 16 vCPUs (AMD EPYC, Intel Xeon).", "r²SCAN+rVV10 single point of a slab in our DFT code, 3 runs (80 to 185 atoms): 67 to 471 s each on 16 vCPUs (AMD EPYC, Intel Xeon).", "r²SCAN+rVV10 relaxation of the film that starts from the table's slab in our DFT code (80 atoms): 42 s on 16 vCPUs (Intel Xeon).", "r²SCAN+rVV10 single point of the film that starts from the table's slab in our DFT code (80 atoms): 155 s on 16 vCPUs (Intel Xeon).", "HSE06 band edges of ZrO₂, at listed points and over the zone, in our DFT code (6 atoms): 6 s on 16 vCPUs (Intel Xeon)."]}